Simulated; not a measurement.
{"reaction": "MoOCl4 + SiH4 → MoO(SiH3)Cl3 + HCl", "what": "Silylation in the gas: the SiH3 of SiH4 takes the place of Cl on Mo, and that leaves with its H.", "about": "One reaction of two uncharged molecules in the gas. The first is a precursor for atomic layer or chemical vapour deposition, a fragment of one or the product of its earlier exchanges, and the other a co-reactant, etchant, by-product or radical that it may meet. Such reactions run where doses overlap, and are only analogues of those on a surface. The reaction was listed by rule, so the same pair may react faster in another way, and its molecules may never have been made. Each is taken as a monomer, though some, such as BH3 and many of Al's, dimerise. Formulas show which atoms are joined, and no multiple bonds.", "method": {"program": "PySCF 2.15.1, in Gaussian basis sets with density fitting. Elements beyond Kr have scalar-relativistic core potentials, and lighter ones no relativity.", "search": "The learned potential OrbMol-v2 searched each molecule's shapes, conformers and spins. It sought the path from random guesses with the bonds half made, and by drawing the free molecules together, and followed each saddle down on both sides. Isomers of one complex are taken to interconvert freely.", "structures": "The lowest few forms of each molecule and the lowest path's saddles were relaxed in ωB97X-D3(BJ), in def2-TZVP with def2-SVP on C and H. So were that path's intermediates, and the reactants' complex and the deepest one where the potential binds them by over 34 kJ/mol, in one whole spin. That functional also gave the harmonic vibrations (by finite differences), the dipoles, the Mayer bond orders and the Hirshfeld charges, whose free atoms are spherical, spin-restricted Hartree–Fock ones. A structure that is marked as repeated is ωB97X-V's instead, as are its vibrations.", "energies": "Single points on those structures in def2-TZVPD, with no counterpoise correction. ωB97M-V is the main method, and each molecule has the spin that is lowest in it. Open shells are unrestricted, and so is a singlet saddle, pair's complex or molecule with a partly filled d shell, where ωB97X-D3(BJ) finds that lower. Those states were tested for stability only in that functional, from which the others start. The d⁰ molecules of Cr, Ru and Os were tested too, unless a doubt says otherwise, but are taken as open shells only where all four functionals prefer that by 8 kJ/mol or more, since exact exchange favours it. Other singlet molecules are restricted and untested. r²SCAN has no exact exchange, and usually puts barriers too low. Spin–orbit coupling is left out, but for the levels of free O, OH and halogen atoms, which are from separate first-order PBE0 runs in our DFT code.", "CCSD(T)": "On restricted Hartree–Fock orbitals with a frozen core, in def2-TZVPP, plus MP2's change on going to def2-QZVPP. It isn't extrapolated to a complete basis. Transition metals' outer s and p shells, and the d shells of Ga to Br and In to I, are correlated in these valence bases with no counterpoise correction, which overbinds their saddles and complexes (by up to 26 kJ/mol, or 39%, in a few tests in MP2).", "thermal_terms": "Ideal gases at 1 bar, of rigid rotors with unscaled harmonic vibrations, each in one conformer. The entropy of modes under about 100 cm⁻¹ is damped by Grimme's formula. All the methods share these terms.", "rates": "Transition-state theory from the free reactants over each saddle, with Eckart's tunnelling. That is in series with their meeting, as hard spheres 5 Å across, and with the products' parting, by detailed balance with such a meeting (or for a single product, with its falling apart at kT/h). They're forward rates, in the limit of high pressure, with any complex in a steady state. An error of 10 kJ/mol changes one eightfold at 300 °C. The shared entropies' error can be tenfold too, and isn't in the spread."}, "known_errors": ["Against measurements on small molecules, ωB97M-V missed three of our five marks. Its reaction enthalpies are off by 7 kJ/mol on average (8%) in 27 cases with no transition metal, which passed, and by 20 (24%) in 14 with one, which missed. Its 16 rates of abstraction are off threefold on average, which passed. Its 12 other rates are off twentyfold, and their changes between like cases by 106%, which missed. The worst are its only two of transition metals: Ti(NMe2)4 with NH3 is ten million times too slow, for no known reason, and Fe(CO)4 with H2, which changes spin, 20,000 times too fast. Its 20 activation energies are off by 7 kJ/mol (42%), which missed. In that order CCSD(T), which lacks that Ti case, is off by 6%, 16%, elevenfold, eightfold and 21%. Four more cases have no calculated rate. Nearly all the rates are of silanes and germanes, and none is of Mo, W, Ru, Rh or Ir, nor of an exchange between centres, a silylation, an addition to an oxo or a transfer of O.", "In 47 random cases with a rate, most of them small, a separate search from other random starts gave one over ten times higher in 1 (2%), by 300,000 times, and over ten times lower in 2.", "DFT refines only the potential's lowest saddle for a stage, unless that fails. "], "molecules": {"MoOCl4": {"spin": "singlet", "reacting_bonds": ["Mo–Cl 2.27 Å, order 1.09"], "charges_e": ["Mo +0.82"], "dipole_D": 0.01, "symmetry_number": 4}, "SiH4": {"spin": "singlet", "reacting_bonds": ["H–Si 1.48 Å, order 0.96"], "dipole_D": 0.0, "symmetry_number": 12}, "MoO(SiH3)Cl3": {"spin": "singlet", "reacting_bonds": ["Mo–Si 2.56 Å, order 0.85"], "charges_e": ["Mo +0.70"], "dipole_D": 1.04, "symmetry_number": 1}, "HCl": {"spin": "singlet", "reacting_bonds": ["H–Cl 1.28 Å, order 0.99"], "dipole_D": 1.26, "symmetry_number": 1}}, "reaction_enthalpy_at_298_K_kJ_mol": {"ωB97M-V": 11.7, "PW6B95-D3(BJ)": 25.5, "PBE0-D3(BJ)": 23.1, "r²SCAN-D4": 51.0, "CCSD(T)": 21.1, "range": "39.3 kJ/mol, 148% of their mean size", "signs": "agree"}, "of_which_zero_point_kJ_mol": -0.3, "reaction_entropy_at_298_K_J_mol_K": 16.0, "ωB97M-V_reaction_free_energy_at_1_bar_kJ_mol": {"100 °C": 5.9, "200 °C": 4.4, "300 °C": 2.8, "400 °C": 1.1}, "paths": [{"whole_spin": "singlet", "tries": 192, "path": "The lowest found. A lower one may exist.", "stages": [{"repeated": "So it was repeated in ωB97X-V, which gave any structure and vibrations here. ", "saddle_between": "the reactants' complex and the products' complex, by descents in DFT", "imaginary_mode_cm-1": "816i", "enthalpy_over_the_free_reactants_at_298_K_kJ_mol": {"ωB97M-V": 118.4, "PW6B95-D3(BJ)": 111.0, "PBE0-D3(BJ)": 102.5, "r²SCAN-D4": 110.4, "CCSD(T)": 112.9, "range": "15.9 kJ/mol, 14% of their mean size", "signs": "agree"}, "of_which_zero_point_kJ_mol": -1.0, "entropy_at_298_K_J_mol_K": -135.7, "parting": ["Mo–Cl 2.68 Å, order 0.59", "H–Si 1.73 Å, order 0.33"], "forming": ["Mo–Si 2.84 Å, order 0.55", "H–Cl 1.70 Å, order 0.31"], "other_bonds_between_the_two": ["Mo–H 1.94 Å, order 0.25"], "charge_on_the_first_reactants_atoms_e": -0.1, "structure_Å": "Mo 0.00 0.00 0.00; Cl -0.30 0.29 2.25; Cl 2.48 -0.73 0.69; Cl 0.34 -1.35 -1.81; Cl 1.01 1.89 -0.61; O -1.58 0.26 -0.35; Si -0.31 -2.63 1.02; H -0.06 -2.79 2.47; H 0.27 -3.71 0.19; H 0.97 -1.50 0.76; H -1.75 -2.44 0.73"}]}], "rates": {"°C": [100, 200, 300, 400], "log10_rate_constant_cm3_per_molecule_and_s": {"ωB97M-V": [-29.9, -26.3, -23.9, -22.1], "PW6B95-D3(BJ)": [-28.9, -25.5, -23.2, -21.6], "PBE0-D3(BJ)": [-27.7, -24.5, -22.4, -20.9], "r²SCAN-D4": [-28.8, -25.4, -23.1, -21.5], "CCSD(T)": [-29.1, -25.7, -23.4, -21.7], "range": [2.2, 1.8, 1.5, 1.2]}, "ωB97M-V_log10_chance_per_collision": [-20.5, -17.0, -14.6, -12.9], "ωB97M-V_limited_at_300_°C_by": "a saddle", "ωB97M-V_tunnelling_factor_at_the_highest_saddle": [1.6, 1.3, 1.2, 1.1]}, "run_times": ["search over shapes, conformers and spins, with the learned potential OrbMol-v2, 4 runs (2 to 9 atoms): 10 to 31 s each on 4 vCPUs (AMD EPYC, Intel Xeon).", "ωB97X-D3(BJ) relaxations and vibrations, and single points in four functionals, in PySCF, 2 runs (6 to 9 atoms): 326 to 847 s each on 8 vCPUs (AMD EPYC).", "ωB97X-D3(BJ) relaxations and vibrations, and single points in four functionals, in PySCF, 2 runs (2 to 5 atoms): 8 to 24 s each on 4 vCPUs (AMD EPYC).", "search for a reaction's path, with the learned potential OrbMol-v2, 2 runs (11 atoms): 252 to 278 s each on 16 vCPUs (AMD EPYC, Intel Xeon).", "ωB97X-D3(BJ) saddle search and vibrations, and single points in four functionals, in PySCF (11 atoms): 3,961 s on 8 vCPUs (AMD EPYC).", "ωB97X-V saddle search and vibrations, and single points in four functionals, in PySCF (11 atoms): 2,268 s on 32 vCPUs (AMD EPYC).", "CCSD(T) in a triple-zeta basis, and MP2 in that and a quadruple-zeta one, in PySCF, 2 runs (9 to 11 atoms): 1,602 to 2,055 s each on 16 vCPUs (AMD EPYC).", "CCSD(T) in a triple-zeta basis, and MP2 in that and a quadruple-zeta one, in PySCF (6 atoms): 504 s on 8 vCPUs (AMD EPYC).", "CCSD(T) in a triple-zeta basis, and MP2 in that and a quadruple-zeta one, in PySCF, 2 runs (2 to 5 atoms): 4 to 38 s each on 4 vCPUs (AMD EPYC)."]}